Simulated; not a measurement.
{"series": "P at the Σ5 (001) twist boundary of fcc metals", "what_changes": "the host", "about": "These values are gathered from the members' own records, and the series may have further members that aren't given here. A pair of members is compared in the methods that have both. The methods disagree on it if two put it in opposite orders, each by more than any stated margin, and it's otherwise too close to tell if one is within that margin. Signs are counted likewise. A percentage is null where the mean size is within the margin. Agreement between methods doesn't show that they're right.", "quantities": [{"quantity": "segregation energy, in eV: the guest's lowest form at the boundary less its lowest in the bulk, so negative where it's bound", "methods_and_checks": ["r²SCAN relaxations, from a learned potential's search, with the other methods as single points on those structures, scaled to their own lattices. They're at 0 K, with one guest in a small periodic cell. In our tests on 14 cases in metals, twice the area moved the lowest segregation energy by 0.04 eV on average (6% of the mean size, and at most 0.20 eV), and the change in the work of separation by 0.05 eV on average (5% of the mean size, and at most 0.39 eV). Harder searches on other potentials found a form over 0.05 eV lower, in the bulk or at the boundary, in none of 40 random cases, and on the faces in 1 of 40. This sort missed its lab check, of segregation energies in metals. Differences between guests' enthalpies in one metal were off by 0.43 eV, or 139% of their measured size. The median of three of our higher-energy boundaries stood for a polycrystal. Ours is the lowest site's energy at 0 K, while a measurement is made hot, and averages over many sites."], "members": [{"member": "Cu", "r²SCAN": -0.5, "PBEsol": -0.47, "RPBE": -0.44}, {"member": "Rh", "r²SCAN": -1.27, "PBEsol": -1.17, "RPBE": -1.29}, {"member": "Ir", "r²SCAN": -1.62, "PBEsol": -1.5, "RPBE": -1.45}], "agreement": {"margin": 0.05, "all methods": {"on_each_member's_sign": {"agree": 3, "disagree": 0}, "on_each_pair's_order": {"agree": 3, "disagree": 0}}, "PBEsol against r²SCAN": {"on_each_member's_sign": {"agree": 3, "disagree": 0}, "on_each_pair's_order": {"agree": 3, "disagree": 0}, "mean_difference": 0.0833, "mean_absolute_difference_as_percent_of_the_mean_size": 7.4, "mean_absolute_difference_in_changes_between_members_as_percent_of_their_mean_size": 8.0}, "RPBE against r²SCAN": {"on_each_member's_sign": {"agree": 3, "disagree": 0}, "on_each_pair's_order": {"agree": 3, "disagree": 0}, "mean_difference": 0.07, "mean_absolute_difference_as_percent_of_the_mean_size": 7.4, "mean_absolute_difference_in_changes_between_members_as_percent_of_their_mean_size": 17.0}}}, {"quantity": "change in the ideal work of separation, in eV for each guest, when the boundary is parted into two free faces, with the guest in its lowest form on or just under either face", "methods_and_checks": ["r²SCAN relaxations, from a learned potential's search, with the other methods as single points on those structures, scaled to their own lattices. They're at 0 K, with one guest in a small periodic cell. In our tests on 14 cases in metals, twice the area moved the lowest segregation energy by 0.04 eV on average (6% of the mean size, and at most 0.20 eV), and the change in the work of separation by 0.05 eV on average (5% of the mean size, and at most 0.39 eV). Harder searches on other potentials found a form over 0.05 eV lower, in the bulk or at the boundary, in none of 40 random cases, and on the faces in 1 of 40. This sort passed its lab check, of the sign of a guest's effect on cohesion in metals. Most of those measurements are loose, and the size of the change is unchecked."], "members": [{"member": "Cu", "r²SCAN": -0.76, "PBEsol": -0.57, "RPBE": -0.65}, {"member": "Rh", "r²SCAN": -1.44, "PBEsol": -1.36, "RPBE": -1.2}, {"member": "Ir", "r²SCAN": -2.79, "PBEsol": -2.67, "RPBE": -2.58}], "agreement": {"margin": 0.05, "all methods": {"on_each_member's_sign": {"agree": 3, "disagree": 0}, "on_each_pair's_order": {"agree": 3, "disagree": 0}}, "PBEsol against r²SCAN": {"on_each_member's_sign": {"agree": 3, "disagree": 0}, "on_each_pair's_order": {"agree": 3, "disagree": 0}, "mean_difference": 0.13, "mean_absolute_difference_as_percent_of_the_mean_size": 7.8, "mean_absolute_difference_in_changes_between_members_as_percent_of_their_mean_size": 5.4}, "RPBE against r²SCAN": {"on_each_member's_sign": {"agree": 3, "disagree": 0}, "on_each_pair's_order": {"agree": 3, "disagree": 0}, "mean_difference": 0.187, "mean_absolute_difference_as_percent_of_the_mean_size": 11.2, "mean_absolute_difference_in_changes_between_members_as_percent_of_their_mean_size": 6.4}}}]}